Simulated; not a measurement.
{"subject": "a clean grain boundary", "material": "NiSi2 (fluorite)", "boundary": "Σ59 (553)[1-10] symmetric tilt boundary", "method": "Plane-wave PAW DFT in our DFT code, at 0 K, without vibrations or spin–orbit coupling. The cell is a periodic bicrystal of 102 atoms, with two equivalent boundaries about 12 Å apart. r²SCAN relaxed its atoms (to 0.01 eV/Å, from a shaken start in place of the program's test for saddles) and its third vector, with the other two held at r²SCAN's bulk lattice. The boundary's energy is the bicrystal's excess over the perfect crystal, on the same k-points in the plane. The work of separation is the energy to part one boundary into two faces in the same repeat, so it has no plastic work and no larger reconstruction. The faces are as the cut leaves them, and may keep part of the boundary. r²SCAN relaxed the faces on a coarser mesh, and their energy is on the bicrystal's. The values in PBEsol and RPBE are single points on r²SCAN's structures, scaled evenly to each method's own bulk volume. The bicrystal's mesh has 64 k-points, a Gaussian smearing of 0.15 eV is extrapolated to none, and the smooth cutoff's middle is 480 eV in r²SCAN, 450 eV in PBEsol and 450 eV in RPBE. The search for lower electronic states was on for these energies.", "search": "Potentials only proposed the structures. 1,661 trials, many with annealing, varied the grains' slide and the boundary's number of atoms, in repeats of up to 2 coincidence cells, at the crystal's own composition. Most ran on the learned potential NEP89, and the learned potential PET-MAD ranked the best. The first two searches, which were independent, ended on the same energy. r²SCAN relaxed 6 candidates, and this is the lowest that ended soundly, or the simplest within 0.003 J/m² plus 0.7% of it. The cut is the weakest that the potential found among 99 flat and wavy ones.", "lab_check": "Our energies of conducting compounds' boundaries have no lab check, as we found no usable measurement.", "our_tests": "These are of samples from all our crystals. Of 62 boundaries searched again, about three times as long and from other seeds, 4 fell by 3 to 5% in energy and no other by over 1%. In 30, grains 1.7 times as thick changed the energy by 1.3% on average (at most 6.5%), and the excess volume by 0.03 Å (10% of its mean). Relaxing 13 again, with no symmetry and the program's own tolerances and test for saddles, left 12 within 0.5%, while one grain of the other transformed. On six, VASP's r²SCAN was within 3% of our DFT code's in the work of separation, and in the energy within 4%, or 0.003 J/m² for a twin of 0.02.", "doubts": ["Its work of separation is an upper bound, as a larger repeat or a further search may find a weaker cut."], "geometry": {"relation": "The upper grain is the lower one turned by 180° about the boundary's normal.", "disorientation_deg": 46.0, "lower_grain's_directions": {"x": "[1-10]", "y": "[3 3 -10]"}, "r²SCAN_lattice_constants_A": [5.386, 5.386, 5.386], "in_series": ["symmetric tilt about [1-10], at 134.0° (the tilt angle, which is 0° on (001))"]}, "boundary_energy_J_m2": {"r²SCAN": 0.879, "PBEsol": 0.939, "RPBE": 0.766}, "work_of_separation_J_m2": {"r²SCAN": 1.5, "PBEsol": 1.65, "RPBE": 1.1}, "agreement": "The methods agree on the sign of the boundary's energy, and span 20% of r²SCAN's value. The methods agree on the sign of the work of separation, and span 37% of r²SCAN's value.", "r²SCAN_form": {"about": "A bond joins unlike atoms within 2.92 Å, so any between like atoms go uncounted. An atom is disturbed if its nearest shells, of twelve or more atoms, lie, as a root mean square, over a tenth of the shortest bond from their places in either grain. A hole's radius is the distance from its middle to the nearest nucleus. Counts are for one boundary.", "excess_volume_A3_per_A2": 0.44, "repeat_in_coincidence_cells": 1, "repeat's_area_A2": 55.7, "the_boundary's_plane_is": "no mirror or glide plane", "disturbed_atoms_per_nm2": 52.1, "net_bonds_missing_per_nm2": 12.6, "bonds_cut_in_separation_per_nm2": 7.2, "shortest_distances_A": {"bicrystal": {"Ni–Ni": 2.92, "Ni–Si": 2.22, "Si–Si": 2.24}, "bulk": {"Ni–Ni": 3.81, "Ni–Si": 2.33, "Si–Si": 2.69}}, "roomiest_hole's_radius_A": {"bicrystal": 2.5, "bulk": 2.33}}, "r²SCAN_sites": {"about": "The 12 most disturbed of the boundary's unlike sites, and then the bulk's.", "columns": ["element", "height_over_the_boundary_A", "in_each_repeat", "bonds", "shortest_bond_A", "mean_bond_A", "voronoi_volume_A3"], "rows": [["Si", -0.01, 1, 3, 2.33, 2.37, 17.1], ["Ni", -0.2, 1, 7, 2.25, 2.31, 11.9], ["Si", -1.45, 1, 3, 2.24, 2.3, 15.2], ["Ni", 1.06, 1, 7, 2.23, 2.3, 11.5], ["Si", 0.29, 1, 3, 2.33, 2.35, 16.0], ["Si", 0.75, 1, 3, 2.27, 2.29, 14.5], ["Si", -1.53, 1, 3, 2.39, 2.42, 18.1], ["Si", 1.27, 1, 4, 2.34, 2.41, 15.6], ["Si", 0.98, 1, 3, 2.37, 2.38, 18.2], ["Si", -0.54, 1, 4, 2.23, 2.27, 13.7], ["Ni", 1.78, 1, 7, 2.22, 2.3, 12.3], ["Si", 2.56, 1, 3, 2.34, 2.35, 16.4], ["Ni", "bulk", null, 8, 2.33, 2.33, 11.0], ["Si", "bulk", null, 4, 2.33, 2.33, 14.0]]}, "r²SCAN_other_forms": [{"repeat_in_coincidence_cells": 1, "boundary_energy_J_m2": 0.906, "excess_volume_A3_per_A2": 0.47}, {"repeat_in_coincidence_cells": 2, "boundary_energy_J_m2": 0.929, "excess_volume_A3_per_A2": 0.33}], "r²SCAN_structure": {"about": "The relaxed bicrystal, in Cartesian Å. One boundary lies at z = 12.36, and the other at about 0.", "cell": [[3.809, 0.0, 0.0], [1.904, 14.627, 0.0], [0.0, 0.0, 24.717]], "atoms": ["Si 4.76 9.08 0.29", "Si 2.86 0.47 0.75", "Si 0.95 3.67 0.98", "Ni 2.86 13.85 1.06", "Si 4.76 12.50 1.27", "Ni 2.86 2.50 1.78", "Si 2.86 6.92 1.88", "Si 0.95 1.28 2.18", "Ni 0.95 5.64 2.31", "Si 4.76 9.85 2.56", "Si 2.86 4.47 2.82", "Si 2.86 13.26 3.22", "Ni 2.86 8.72 3.32", "Ni 4.76 11.98 3.60", "Si 4.76 7.54 3.68", "Si 2.86 1.91 3.95", "Si 2.86 10.77 4.22", "Ni 0.95 0.63 4.44", "Si 0.95 5.12 4.59", "Si 4.76 13.98 4.88", "Ni 2.86 3.90 5.14", "Si 2.86 8.24 5.50", "Si 0.95 2.65 5.61", "Si 4.76 11.50 5.95", "Ni 0.95 7.00 6.02", "Si 2.86 5.80 6.48", "Ni 2.86 10.30 6.52", "Si 0.95 0.10 6.68", "Si 4.76 9.07 7.13", "Ni 4.76 13.49 7.16", "Si 2.86 3.38 7.41", "Si 2.86 12.24 7.74", "Ni 0.95 2.13 7.85", "Si 0.95 6.56 8.32", "Si 2.86 0.88 8.32", "Ni 2.86 5.26 8.76", "Si 2.86 9.77 8.90", "Si 0.95 4.06 9.22", "Ni 4.76 8.59 9.36", "Si 4.76 12.92 9.48", "Ni 2.86 11.73 9.95", "Si 2.86 7.35 9.96", "Si 0.95 1.62 10.11", "Ni 2.86 0.42 10.52", "Si 4.76 10.58 10.83", "Si 2.86 13.75 10.91", "Si 2.86 4.84 11.06", "Ni 0.95 3.53 11.48", "Si 2.86 2.33 11.82", "Ni 2.86 6.85 12.16", "Si 4.76 8.17 12.35", "Si 0.95 5.55 12.65", "Si 2.86 14.15 13.11", "Si 4.76 10.95 13.34", "Ni 2.86 0.77 13.42", "Si 0.95 2.12 13.63", "Ni 2.86 12.13 14.14", "Si 2.86 7.71 14.24", "Si 4.76 13.35 14.54", "Ni 4.76 8.98 14.67", "Si 0.95 4.78 14.92", "Si 2.86 10.16 15.17", "Si 2.86 1.37 15.58", "Ni 2.86 5.90 15.68", "Ni 0.95 2.65 15.95", "Si 0.95 7.09 16.04", "Si 2.86 12.72 16.31", "Si 2.86 3.86 16.58", "Ni 4.76 14.00 16.80", "Si 4.76 9.50 16.95", "Si 0.95 0.65 17.24", "Ni 2.86 10.72 17.50", "Si 2.86 6.39 17.85", "Si 4.76 11.98 17.97", "Si 0.95 3.13 18.30", "Ni 4.76 7.62 18.37", "Si 2.86 8.83 18.84", "Ni 2.86 4.33 18.88", "Si 4.76 14.52 19.04", "Si 0.95 5.56 19.49", "Ni 0.95 1.14 19.52", "Si 2.86 11.24 19.76", "Si 2.86 2.38 20.10", "Ni 4.76 12.49 20.21", "Si 4.76 8.07 20.67", "Si 2.86 13.75 20.68", "Ni 2.86 9.36 21.12", "Si 2.86 4.86 21.26", "Si 4.76 10.57 21.58", "Ni 0.95 6.04 21.72", "Si 0.95 1.71 21.84", "Ni 2.86 2.90 22.31", "Si 2.86 7.28 22.32", "Si 4.76 13.00 22.47", "Ni 2.86 14.21 22.88", "Si 0.95 4.04 23.19", "Si 2.86 0.87 23.26", "Si 2.86 9.78 23.42", "Ni 4.76 11.10 23.84", "Si 2.86 12.30 24.17", "Ni 2.86 7.78 24.52", "Si 0.95 6.46 24.71"]}, "run_times": ["search for the boundary's low forms, on the learned potential NEP89 (in LAMMPS) and the learned potential PET-MAD, 2 runs: 1,083 to 1,231 s each on 16 vCPUs (Intel Xeon).", "r²SCAN relaxation of the bulk, in our DFT code (3 atoms): 19 s on 16 vCPUs (AMD EPYC).", "r²SCAN relaxation of one form of the boundary, with single points of it and of the perfect crystal, in our DFT code, 4 runs (102 atoms): 296 to 409 s each on 16 vCPUs (AMD EPYC, Intel Xeon).", "r²SCAN relaxation of one form of the boundary, with single points of it and of the perfect crystal, in our DFT code, 2 runs (204 to 210 atoms): 510 to 545 s each on 32 vCPUs (AMD EPYC).", "r²SCAN single points of the bicrystal and the perfect crystal, in our DFT code, 3 runs (102 to 210 atoms): 683 to 1,298 s each on 32 vCPUs (AMD EPYC).", "search for the weakest cut, on the learned potential PET-MAD (102 atoms): 186 s on 16 vCPUs (AMD EPYC).", "r²SCAN relaxation and single point of the cleaved cell, in our DFT code (102 atoms): 906 s on 32 vCPUs (AMD EPYC).", "PBEsol relaxation of the bulk, in our DFT code (3 atoms): 17 s on 16 vCPUs (AMD EPYC).", "PBEsol single points of the bicrystal and the perfect crystal, in our DFT code (102 atoms): 438 s on 16 vCPUs (AMD EPYC).", "PBEsol single point of the cleaved cell, in our DFT code (102 atoms): 294 s on 32 vCPUs (AMD EPYC).", "RPBE relaxation of the bulk, in our DFT code (3 atoms): 24 s on 16 vCPUs (AMD EPYC).", "RPBE single points of the bicrystal and the perfect crystal, in our DFT code (102 atoms): 474 s on 16 vCPUs (Intel Xeon).", "RPBE single point of the cleaved cell, in our DFT code (102 atoms): 316 s on 32 vCPUs (AMD EPYC)."]}